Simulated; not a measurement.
{"material": "amorphous Ge₃₆Se₆₄", "family": "chalcogenide glasses", "design": {"Ge": 36, "As": 0, "Sb": 0, "Si": 0, "Ga": 0, "chalcogens": {"Se": 100}}, "nominal_atomic_percent": {"Ge": 36, "Se": 64.0}, "method": "One small cell of this glass, which a learned potential quenched from the melt. r²SCAN-D3 in the DFT code relaxed the atoms without spin, in a cell whose volume the potential had set, and HSE06 was run on the result. A gap lies between a cell's highest filled and lowest empty levels at Γ. The gap without tail states leaves about four orbitals per hundred atoms out of each band. The formation energy is from the elements' crystals, with no correction. The quench is many orders of magnitude faster than any real melt's, and the glass has no hydrogen or pores, so a deposited film may be denser or lighter. This composition may crystallise or unmix when it is really melted. In tests r²SCAN-D3 lowered the potential's resting cells by 20 to 75 meV/atom, so the potential's structures are approximate.", "check_against_measurements": "None of these values has been checked against measurements.", "atoms_in_the_cell": {"Ge": 29, "Se": 51}, "shows_crystalline_order": false, "formation_energy_ev_per_atom": -0.184, "r2scan_gap_ev": 0.994, "r2scan_gap_without_tail_states_ev": 1.64, "hse06_gap_ev": 1.397, "hse06_gap_without_tail_states_ev": 2.182, "relaxation": {"converged": true, "steps": 16, "energy_change_ev": -1.952, "largest_force_left_ev_per_angstrom": 0.047}, "structure_from_the_learned_potential": {"cubic_cell_side_angstrom": 13.5, "positions_angstrom": {"Ge": [[2.187, 12.695, 8.563], [12.402, 3.03, 2.5], [7.801, 6.355, 0.656], [11.053, 9.641, 6.208], [2.668, 11.487, 0.828], [7.678, 0.324, 0.853], [6.919, 3.646, 3.413], [10.819, 5.922, 1.296], [5.283, 0.682, 3.05], [8.401, 11.288, 7.856], [2.82, 3.582, 10.946], [12.016, 13.035, 1.742], [5.86, 8.272, 12.105], [11.831, 2.729, 5.999], [0.154, 4.599, 12.953], [4.0, 5.998, 5.373], [12.522, 3.756, 10.875], [0.538, 10.275, 6.63], [4.256, 6.326, 8.946], [5.861, 7.002, 2.058], [4.16, 9.538, 3.707], [9.955, 2.608, 8.978], [8.169, 1.328, 6.222], [13.168, 11.176, 13.0], [1.335, 4.599, 7.549], [12.094, 12.214, 4.244], [7.335, 11.672, 10.805], [2.664, 12.584, 4.883], [4.183, 0.067, 11.474]], "Se": [[4.42, 8.376, 10.218], [1.027, 2.907, 9.367], [5.653, 6.505, 6.995], [0.937, 10.948, 4.243], [3.077, 1.851, 12.591], [9.131, 4.357, 0.682], [12.724, 4.888, 6.467], [12.655, 6.676, 0.03], [6.413, 8.541, 3.758], [2.678, 7.901, 4.952], [6.051, 2.27, 1.408], [4.822, 4.164, 9.805], [3.501, 11.367, 11.963], [7.759, 1.805, 8.518], [5.959, 1.855, 5.117], [1.622, 0.391, 6.59], [11.614, 5.125, 3.357], [10.987, 11.323, 0.395], [9.496, 12.033, 9.836], [10.809, 10.117, 3.918], [13.262, 1.757, 4.346], [12.897, 8.187, 6.589], [1.937, 6.702, 8.451], [8.642, 12.534, 5.81], [2.943, 3.921, 5.963], [9.041, 9.053, 7.259], [0.625, 13.211, 0.356], [6.276, 12.254, 2.181], [4.726, 5.11, 3.155], [0.444, 13.177, 10.152], [9.611, 2.881, 5.089], [2.917, 0.678, 3.103], [1.095, 9.582, 0.445], [11.591, 1.296, 7.832], [10.855, 1.631, 1.349], [7.407, 10.079, 12.571], [4.361, 8.006, 0.494], [2.201, 5.51, 12.134], [4.604, 11.385, 5.386], [6.612, 0.271, 11.846], [12.094, 11.604, 7.178], [4.13, 0.44, 9.127], [6.211, 11.1, 8.777], [11.648, 5.748, 9.842], [7.282, 6.42, 11.836], [9.492, 7.883, 1.392], [10.718, 2.231, 11.182], [9.775, 4.976, 8.675], [13.157, 11.017, 10.644], [2.342, 10.35, 8.165], [0.922, 3.313, 1.311]]}}, "structure_relaxed_by_dft": {"cubic_cell_side_angstrom": 13.5, "positions_angstrom": {"Ge": [[2.111, 12.602, 8.646], [12.382, 3.144, 2.768], [7.838, 6.743, 0.359], [11.114, 9.699, 5.895], [2.331, 11.633, 1.118], [7.969, 0.482, 0.938], [7.662, 4.029, 3.024], [10.754, 5.951, 1.351], [5.712, 0.79, 3.49], [8.519, 11.064, 7.962], [2.778, 3.405, 10.973], [12.003, 13.176, 1.721], [5.521, 8.107, 11.895], [11.663, 2.816, 6.155], [0.199, 4.451, 13.116], [3.98, 6.257, 5.001], [12.562, 3.38, 11.202], [0.521, 10.311, 6.463], [3.88, 6.224, 8.671], [5.949, 7.346, 1.824], [4.28, 10.019, 3.26], [10.018, 2.29, 9.271], [8.152, 1.152, 6.47], [13.033, 11.243, 13.019], [1.308, 4.207, 7.039], [12.037, 12.492, 4.275], [7.329, 11.441, 10.832], [2.875, 12.731, 5.0], [4.237, 13.417, 11.66]], "Se": [[3.941, 8.172, 10.154], [0.87, 2.546, 9.828], [5.439, 6.594, 6.88], [1.04, 11.307, 4.236], [3.611, 1.964, 12.706], [8.784, 4.539, 0.647], [12.393, 4.982, 6.522], [12.557, 6.487, 13.449], [6.565, 9.014, 3.312], [2.875, 8.104, 4.114], [6.343, 2.32, 1.674], [4.503, 4.042, 9.454], [3.189, 11.429, 12.242], [7.825, 1.512, 8.788], [5.995, 1.781, 5.632], [1.931, 0.553, 6.747], [11.462, 5.248, 3.507], [10.782, 11.719, 0.201], [9.576, 11.584, 10.051], [10.89, 10.385, 3.657], [13.291, 1.961, 4.586], [13.032, 8.24, 5.955], [1.644, 6.459, 8.103], [8.746, 12.409, 5.988], [2.645, 4.384, 4.909], [9.148, 8.959, 7.018], [0.409, 13.408, 0.145], [7.045, 12.535, 2.701], [5.334, 5.34, 3.0], [0.21, 12.908, 10.071], [9.43, 2.79, 5.306], [3.341, 0.774, 3.23], [0.728, 9.711, 0.808], [11.728, 1.316, 7.954], [10.781, 1.835, 1.57], [6.707, 10.068, 12.645], [4.171, 7.835, 0.355], [2.186, 5.324, 12.198], [4.764, 11.42, 5.352], [6.686, 0.073, 11.875], [12.089, 11.441, 7.226], [4.103, 0.191, 9.325], [6.307, 10.861, 8.769], [11.708, 5.32, 10.084], [7.175, 6.453, 11.61], [9.662, 8.043, 1.171], [10.831, 1.781, 11.457], [9.654, 4.599, 9.193], [13.245, 10.69, 10.718], [2.3, 10.305, 8.0], [0.895, 3.312, 1.543]]}}, "run_times": ["a learned potential's quench at 0.5 K/ps in LAMMPS, 4 melts to a run, 4 runs (400 atoms): 4,431 to 4,591 s each on 4 vCPUs (Intel Xeon).", "a learned potential's quench of 6 small cells in LAMMPS (80 atoms): 160 s on 4 vCPUs (Intel Xeon).", "r²SCAN-D3 relaxation, 6 runs (80 to 81 atoms): 70 to 404 s each on 16 vCPUs (AMD EPYC).", "r²SCAN-D3 single point, 6 runs (80 to 81 atoms): 10 to 28 s each on 16 vCPUs (AMD EPYC, Intel Xeon).", "HSE06 single point, 6 runs (80 to 81 atoms): 31 to 98 s each on 16 vCPUs (AMD EPYC, Intel Xeon)."]}